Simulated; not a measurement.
{"film": "amorphous In–Sn–Zn oxide (In:Sn:Zn = 3:1:2)", "defect": "one H in an oxygen vacancy", "series": "Single H atoms in oxygen vacancies in amorphous In–Sn–Zn oxide (In:Sn:Zn = 3:1:2), from site to site", "method": "Plane-wave PAW DFT in our DFT code, at the one k-point (¼, ¼, ¼) and at the film's own fixed lattice. r²SCAN found the structures, with the middle of a smooth cutoff at 330 eV in the searches and then at 540 eV. HSE06, DD-PBE0 and HISS are single points at those structures, at 510 eV. DD-PBE0 has 1/ε∞ = 0.251 of exact exchange, by the film's calculated ε∞, and HISS is a double range-separated hybrid. An even number of electrons was relaxed without spin, and then tested for a lower magnetic state in r²SCAN, but in the hybrids only at saddles with a narrow gap. \"HSE06, relaxed\" is no single point, but has each structure converged again in HSE06. At each charge DFT relaxed starting structures about the site, and for a full shell that stayed there a learned potential proposed more. The lowest form at the site was taken, which needn't be the lowest in the cell. Where hops were searched, it then settled, step by step, into any lower minimum that it reaches with its electrons kept, either over less than 0.2 eV or, if that minimum is no hop away, by a way no higher than its lowest hop. Values are for the settled form unless they say otherwise. Only forms with the H on metal were searched, and a hydroxyl beside trapped electrons may lie lower, as one did by 1.1 eV in r²SCAN in a cell of amorphous SnO₂. Further electrons count as the defect's if a metal within 4.2 Å of the H has a good share of them, so their trap may be a new bond beside it. Some starts at −1 moved metals, an O or the H by 1 to 3 Å to make room for one, and how fast such a form arises is unknown. The learned potential followed up only the first round of those starts, and only where that gave a new or lower form. A hop moves an O or H by over 1.5 Å to another site, or changes what an H is bonded to. It keeps any trapped electrons at every minimum and saddle on its way, and in r²SCAN has a barrier back of at least 0.15 eV. Its barrier is r²SCAN's highest saddle over the start, with no zero-point energy or correction for images. Where it has several, those within 0.1 eV of that one were tested too, and some lower ones, as where its prefactor is large. Its rate adds the waiting time over any of them that lengthens the wait by a quarter or more in some method. An untested one may still be the slowest. A rate is along that one way, and counts no time in any minimum but the start. A hop's end may fall further. A single hop may be undone, so these aren't the activation energies of diffusion. Climbing-image nudged elastic bands (NEBs) ran towards the likeliest neighbouring minima. A saddle was sought at each hump, and any that converged was relaxed down both sides, until saddles, or NEBs with no hump, joined the two ends, or a few rounds had run. The lowest hops found are given, with each sort of end in turn. Rates are from harmonic transition-state theory with quantum modes and no thermal expansion, times Skodje and Truhlar's tunnelling factor for a parabolic barrier. A prefactor is one saddle's rate divided by exp(−barrier/kT), so it includes the zero-point energy, which the barrier leaves out. Every method's rate has r²SCAN's prefactor, in which any other mode within 15 cm⁻¹ of zero counts as 15. The modes are the whole cell's, at the lower cutoff. Structures and charges are r²SCAN's. A metal counts as bonded to O and to H within 2.65 and 2.45 Å for In, 2.6 and 2.35 Å for Sn and 2.5 and 2.25 Å for Zn. A bond to O is broken or made if it passes that by 0.15 Å on both sides. Coordinates are in Å from the O, the vacant site, the H or the middle of two H.", "film's_making": "The film is modelled by 6 cubic and periodic cells of 145 atoms, with no surface and no hydrogen of their own. They're fully oxidised (In at +3, Sn at +4, Zn at +2), so no cation dopes them, and they have no carriers. A learned potential cooled each from a melt, at 30 K/ps from 1,900 to 700 K, at no pressure. Its cations began mixed at random, and cells so small can't show whether they would separate. r²SCAN relaxed the cells to zero pressure, though a cube keeps a shear stress, mostly of 1 to 2 GPa, and aged them: it put a vacancy (neutral, and +2) or a proton at each O, or a hydride beside each metal atom, relaxed, undid that and relaxed again, and kept forms that were over 0.04 eV lower with no O–O or metal–metal bond. A wider search can still find lower ones. A sputtered or ALD film isn't made so, and its structure may differ.", "known_errors": "A random sample of defects was repeated, across some tens of amorphous oxides of In or Sn with various other cations. At the same structures, 55 r²SCAN barriers differed in VASP by 0.04 eV (root mean square; 5% of their mean). Against the RPA at the same structures, 227 barriers differed by 14% of their mean in r²SCAN, 8% in HSE06, 7% in DD-PBE0 and 18% in HISS (root mean squares). On average r²SCAN's were 7% lower, and HISS's 7% higher. The following tests are of the same methods in amorphous In–Ga–Zn oxides, and not in this film. At 34 sites r²SCAN's search was repeated with twice the effort and another seed. Of their 50 lowest barriers, 37 stayed within 0.05 eV. The rest moved by a median of 24%, and three several-fold, mostly as the defect began in another form. At the full cutoff and with opposite finite differences, 12 hops' r²SCAN prefactors moved by 0.08 of a decade (root mean square; 20%), but the harmonic approximation itself wasn't tested. Converged again in cells eight times as large, in r²SCAN at the lower cutoff, 61 barriers moved by 0.10 eV (root mean square; 12% of their mean), and most where the defect rearranges the film widely. Nine more had saddles whose filled level lay over r²SCAN's conduction edge or within 0.3 eV of it, and at least four of those ionised. Even with their electrons kept at the defect, the nine fell by 25% on average (17% in HSE06 at those structures), and two by over 75%.", "lab_check": "Nothing that this method gives for defects in this film has been checked against measurements. Against six measured amorphous oxides with Sn or Mg, HSE06's gaps were on average 31% too narrow, and HISS's and DD-PBE0's 12 and 15% off (root mean squares). What follows is of the same method in oxides of In, Ga and Zn alone. We found no measured barrier or rate that is known to be this defect's, so these values are unchecked. Models of films' anneals and transistors' drift that were built on like calculations have missed their tests against measurements.", "cell": {"atoms": "In30 Sn10 Zn20 O85", "side_Å": 12.31, "film's_density_g/cm³": 6.55}, "site": "cell 6, site 115 (In2SnZn), an O that was chosen at random, apart from its cell's others", "charges": [{"charge": "+1", "start": {"vacant_O_site_in_the_perfect_film": {"its_metals_(and_how_many_O_each_has)": "Sn at 2.00 Å (6 O), Zn at 2.06 Å (5 O), In at 2.08 Å (6 O), In at 2.35 Å (5 O)", "Bader_charge_e": -1.31, "electron's_potential_energy_over_the_mean_at_O_eV": 0.04}, "hydrogen_is": "H on metal", "hydrogen": [{"nearest_O_Å": 2.457, "its_metals": "Sn at 1.85 Å (5 O), In at 1.94 Å (5 O)", "Bader_charge_e": -0.48}]}, "search": "36 relaxations at neighbouring places, 24 NEBs and 35 saddles", "ionising": "It can give electrons to the conduction band, as it becomes a hydroxyl. In r²SCAN the lowest such way found has its top 1.25 eV over the start. That is only an upper bound, and has no rate, since the band lies well over its true edge at this k-point.", "hops": [{"hop": "H moves among the metals", "saddles_on_the_way": 1, "H_moves_Å": [3.25], "film's_change": {"furthest_move": "O by 0.45 Å"}, "saddle": {"its_unstable_mode_moves_most": "H", "hydrogen": [{"nearest_O_Å": 2.326, "its_metals": "In at 1.78 Å (5 O), Zn at 2.20 Å (4 O)", "Bader_charge_e": -0.38}], "atoms_within_3.5_Å_of_the_moving_H_xyz": "H 0.00 0.00 0.00; In 0.57 1.54 0.69; Zn -2.07 0.59 -0.47; O -0.76 1.68 -1.42; O 0.64 -2.33 0.23; O 1.74 -0.32 1.74; Sn 2.27 -1.19 -0.06; O -2.34 -1.28 -0.84; In 0.19 -1.87 2.22; O -1.69 -1.15 2.15; In -0.83 -2.66 -1.15; In -0.04 0.56 -3.09; O 2.19 2.39 -0.35; O -0.22 -1.66 -2.91; O -1.19 3.16 0.77", "imaginary_wavenumber_cm⁻¹": 420}, "end": {"hydrogen_is": "H on metal", "hydrogen": [{"nearest_O_Å": 2.438, "its_metals": "In at 1.80 Å (5 O), Zn at 1.82 Å (4 O)", "Bader_charge_e": -0.41}]}, "end_over_the_start_eV": {"r²SCAN": 0.85, "HSE06": 0.88, "DD-PBE0": 0.88, "HISS": 0.97, "HSE06, relaxed": 0.87}, "barrier_eV": {"r²SCAN": 1.19, "HSE06": 1.2, "DD-PBE0": 1.2, "HISS": 1.31, "HSE06, relaxed": 1.18}, "barrier's_range_across_methods": {"eV": 0.13, "percent_of_their_mean": 11}, "zero-point_change_eV": -0.04, "rates": {"100 °C": {"prefactor_THz": 45.0, "log10_of_the_rate_per_second": {"r²SCAN": -2.4, "HSE06": -2.6, "DD-PBE0": -2.6, "HISS": -4.0, "HSE06, relaxed": -2.3}, "range_in_decades": 1.7, "H's_rate_over_D's": 1.6}, "250 °C": {"prefactor_THz": 38.0, "log10_of_the_rate_per_second": {"r²SCAN": 2.1, "HSE06": 2.0, "DD-PBE0": 2.0, "HISS": 1.0, "HSE06, relaxed": 2.2}, "range_in_decades": 1.2, "H's_rate_over_D's": 1.5}, "400 °C": {"prefactor_THz": 35.0, "log10_of_the_rate_per_second": {"r²SCAN": 4.6, "HSE06": 4.6, "DD-PBE0": 4.6, "HISS": 3.7, "HSE06, relaxed": 4.7}, "range_in_decades": 1.0, "H's_rate_over_D's": 1.4}}}, {"hop": "from H on metal to a hydroxyl", "saddles_on_the_way": 1, "H_moves_Å": [2.42], "film's_change": {"furthest_move": "Zn by 0.96 Å", "move_over_0.5_Å": "2 Zn", "bonds_broken": "2 Zn–O", "bonds_made": "2 Zn–O"}, "saddle": {"its_unstable_mode_moves_most": "H", "hydrogen": [{"nearest_O_Å": 1.422, "next_O_Å": 2.36, "between_those_O_Å": 2.69, "nearest_O's_metals": "Zn at 2.01 Å (5 O), Zn at 2.05 Å (4 O), In at 2.13 Å (5 O)", "its_metals": "Sn at 2.06 Å (5 O), Zn at 2.13 Å (5 O), In at 2.27 Å (5 O), In at 2.36 Å (5 O)", "Bader_charge_e": -0.06}], "atoms_within_3.5_Å_of_the_moving_H_xyz": "H 0.00 0.00 0.00; O 0.39 1.25 0.55; Sn 0.55 -1.90 0.60; Zn 1.64 0.94 -0.99; In -1.21 0.62 1.81; In -1.41 -0.52 -1.82; O 2.23 -0.70 0.34; O -2.32 0.54 -0.06; O -0.07 1.12 -2.40; O -0.19 -1.07 2.56; Zn 2.83 0.66 1.58; Zn 0.55 3.30 0.42; O 1.05 -3.07 -1.02; O -0.98 -3.17 1.09", "imaginary_wavenumber_cm⁻¹": 1399}, "end": {"hydrogen_is": "a hydroxyl", "hydrogen": [{"nearest_O_Å": 0.981, "next_O_Å": 2.0, "between_those_O_Å": 2.92, "nearest_O's_metals": "Zn at 2.09 Å (5 O), Zn at 2.16 Å (5 O), In at 2.20 Å (5 O)", "Bader_charge_e": 0.59}], "trapped_electrons": {"of_the_highest_filled_level": "Sn with 5 O has 20% (and gains 0.78 e), In with 5 O has 9% (and gains 0.24 e)", "closest_of_those_metals": "Sn–In at 3.28 Å, against 3.85 in the perfect film"}}, "end_over_the_start_eV": {"r²SCAN": -0.08, "HSE06": -0.06, "DD-PBE0": -0.04, "HISS": 0.25, "HSE06, relaxed": -0.08}, "barrier_eV": {"r²SCAN": 1.41, "HSE06": 1.49, "DD-PBE0": 1.51, "HISS": 1.79, "HSE06, relaxed": 1.48}, "barrier's_range_across_methods": {"eV": 0.38, "percent_of_their_mean": 25}, "zero-point_change_eV": -0.09, "rates": {"100 °C": {"prefactor_THz": 3500.0, "log10_of_the_rate_per_second": {"r²SCAN": -3.5, "HSE06": -4.6, "DD-PBE0": -4.8, "HISS": -8.6, "HSE06, relaxed": -4.5}, "range_in_decades": 5.1, "H's_rate_over_D's": 5.4}, "250 °C": {"prefactor_THz": 780.0, "log10_of_the_rate_per_second": {"r²SCAN": 1.3, "HSE06": 0.5, "DD-PBE0": 0.4, "HISS": -2.4, "HSE06, relaxed": 0.6}, "range_in_decades": 3.6, "H's_rate_over_D's": 2.4}, "400 °C": {"prefactor_THz": 480.0, "log10_of_the_rate_per_second": {"r²SCAN": 4.1, "HSE06": 3.5, "DD-PBE0": 3.4, "HISS": 1.3, "HSE06, relaxed": 3.6}, "range_in_decades": 2.8, "H's_rate_over_D's": 1.9}}, "notes": ["At the end, in r²SCAN, the highest filled level lies over the conduction edge or within 0.3 eV of it, so in a larger cell the band may take its electrons."]}, {"hop": "from H on metal to a hydroxyl", "saddles_on_the_way": 1, "H_moves_Å": [2.17], "film's_change": {"furthest_move": "Zn by 1.03 Å", "move_over_0.5_Å": "1 Zn", "bonds_broken": "1 In–O", "bonds_made": "1 Zn–O"}, "saddle": {"its_unstable_mode_moves_most": "H", "hydrogen": [{"nearest_O_Å": 1.441, "next_O_Å": 2.45, "between_those_O_Å": 2.95, "nearest_O's_metals": "Zn at 1.92 Å (3 O), In at 2.14 Å (5 O), In at 2.24 Å (6 O)", "its_metals": "In at 1.92 Å (4 O), Sn at 2.19 Å (5 O)", "Bader_charge_e": -0.1}], "atoms_within_3.5_Å_of_the_moving_H_xyz": "H 0.00 0.00 0.00; O -0.68 -0.95 -0.84; In -0.33 1.71 -0.81; Sn 1.56 -0.02 1.53; O 2.16 -1.16 -0.06; In -1.43 -1.83 0.96; O 0.17 -1.42 2.14; In 1.23 -1.32 -1.97; O 0.64 0.67 -2.56; Zn -2.33 -0.44 -1.67; O -2.82 -0.28 1.10; O -1.19 2.65 0.95; O -2.15 1.49 -1.76; Zn -2.68 1.58 1.56", "imaginary_wavenumber_cm⁻¹": 1354}, "end": {"hydrogen_is": "a hydroxyl", "hydrogen": [{"nearest_O_Å": 0.977, "next_O_Å": 2.44, "between_those_O_Å": 2.99, "nearest_O's_metals": "Zn at 1.98 Å (4 O), In at 2.23 Å (5 O), In at 2.38 Å (6 O)", "Bader_charge_e": 0.48}], "trapped_electrons": {"of_the_highest_filled_level": "In with 4 O has 16% (and gains 0.56 e), Sn with 5 O has 13% (and gains 0.57 e)", "closest_of_those_metals": "In–Sn at 3.13 Å, against 3.85 in the perfect film"}}, "end_over_the_start_eV": {"r²SCAN": 0.55, "HSE06": 0.46, "DD-PBE0": 0.47, "HISS": 0.59, "HSE06, relaxed": 0.47}, "barrier_eV": {"r²SCAN": 1.5, "HSE06": 1.56, "DD-PBE0": 1.57, "HISS": 1.78, "HSE06, relaxed": 1.56}, "barrier's_range_across_methods": {"eV": 0.28, "percent_of_their_mean": 17}, "zero-point_change_eV": -0.05, "rates": {"100 °C": {"prefactor_THz": 1100.0, "log10_of_the_rate_per_second": {"r²SCAN": -5.3, "HSE06": -6.0, "DD-PBE0": -6.1, "HISS": -9.0, "HSE06, relaxed": -6.0}, "range_in_decades": 3.7, "H's_rate_over_D's": 4.4}, "250 °C": {"prefactor_THz": 340.0, "log10_of_the_rate_per_second": {"r²SCAN": 0.0, "HSE06": -0.4, "DD-PBE0": -0.6, "HISS": -2.6, "HSE06, relaxed": -0.5}, "range_in_decades": 2.7, "H's_rate_over_D's": 2.2}, "400 °C": {"prefactor_THz": 230.0, "log10_of_the_rate_per_second": {"r²SCAN": 3.1, "HSE06": 2.7, "DD-PBE0": 2.6, "HISS": 1.0, "HSE06, relaxed": 2.7}, "range_in_decades": 2.1, "H's_rate_over_D's": 1.8}}}]}], "note_on_the_runs": "A run of rough relaxations has up to four, with the time of all and the steps of the longest.", "run_times": ["rough r²SCAN relaxations of a search, in our DFT code, 9 runs (145 atoms): 337 to 851 s each on 4 vCPUs (AMD EPYC, Intel Xeon).", "rough r²SCAN bands, with their saddles and descents, in our DFT code, 24 runs (145 atoms): 493 to 2,815 s each on 4 vCPUs (AMD EPYC, Intel Xeon).", "r²SCAN saddle search and single point, in our DFT code, 4 runs (145 atoms): 171 to 802 s each on 8 vCPUs (AMD EPYC, Intel Xeon).", "single points in HSE06, DD-PBE0, HISS, with the search for lower states, in our DFT code, 6 runs (145 atoms): 40 to 78 s each on one H100.", "HSE06 saddle search and single point, in our DFT code, 3 runs (145 atoms): 30 to 39 s each on one H100.", "r²SCAN relaxation and single point, in our DFT code, 3 runs (145 atoms): 160 to 351 s each on 8 vCPUs (AMD EPYC, Intel Xeon).", "HSE06 relaxation and single point, in our DFT code, 3 runs (145 atoms): 23 to 24 s each on one H100.", "the whole cell's rough r²SCAN force constants, by finite differences, in our DFT code, 4 runs (145 atoms): 158 to 177 s each on one H100."]}